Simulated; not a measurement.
{"property": "nucleation of a metal on a surface: a small cluster, flat against heaped", "metal": "W", "atoms": 2, "substrate": "bare C54-TiSi₂(001)", "series": ["W clusters on bare C54-TiSi₂(001), by the number of atoms", "Clusters of 2 atoms on bare C54-TiSi₂(001), by the metal", "Clusters of 2 W atoms, by the substrate"], "slab": "The slab was cut from the bulk crystal, with 4 atomic layers. The lowest 2 are held at the bulk's places. Its cell has 96 atoms. This four-layer slab takes a slight (2×1) distortion, which is calculated and not a measured one. This clean face is only metastable. ", "method": "Plane-wave PAW DFT, with a dipole correction, a 3×3 k-mesh and 0.15 eV of Gaussian smearing, from which the energies are extrapolated to none. r²SCAN+rVV10 (cutoff 450 eV) chose the structures. RPBE (420 eV) and PBEsol (420 eV) relaxed those again wherever they give a value, with no wider search. All are on r²SCAN+rVV10's lattice. In the DFT code each final energy had a search for lower electronic states with collinear spins, which doesn't try every magnetic order. There is no spin–orbit, zero-point or thermal term, and no vibrations were calculated. The free atom is in each method's lowest state, which needn't be the real atom's.", "search": "The learned potentials PET-MAD-S v1.6.0 and PET-OMat-S v1.0.0 (with D3) and a third one relaxed 350 random, grown and altered starts, and any that split or came within 4.3 Å of its periodic image was dropped. r²SCAN+rVV10 at 450 eV on a 2×2 k-mesh shifted off Γ began to relax 11 of their low structures, and went on with 5, of which 3 had the full settings. A potential also chose some of the relaxations' steps, but every structure here ends on DFT's own forces (at most 0.06 eV/Å, or 0.08 in the other relaxed methods).", "definitions": "A cluster is heaped if an atom sits on top of others, or stands over 1.2 Å above one and clearly further from the slab, so an upright one counts. Any other is called flat, and can be tilted, puckered or even three-dimensional. Either may be a saddle. One under which a bond of the slab has parted counts apart, as reacted. Reactions, alloying and defects weren't searched for. But for their difference, the energies are of the lower of flat and heaped, and a positive binding is a gain.", "known_errors": "This method missed our own marks against measurements. In r²SCAN+rVV10, dimers' binding on metals had a median error of 47% (0.09 eV; always guessing the measured median gives 34%), too strong in 6 of 14, with the right sign in 10 of 11 changes over 0.1 eV. Lone atoms' binding, nearly all on metals, had a median error of 26% (0.53 eV; always guessing the measured median gives 15%), too strong in 21 of 26, with the right sign in 48 of 62 changes over 0.1 eV. Whether the flat cluster of six is the lower gave the observed wetting in 50 of 59 pairs, and wrongly said 'wets' in 9 and 'does not wet' in 0, while guessing that metals alone are wetted gets 50. No nitride, silica or passivated face was among these. A search of twice the effort from another seed, on 25 random pairs of this sort, ended over 0.1 eV lower for 8 of 129 structures and as much higher for 1 (by at most 1.2 eV, or 11% of that one's binding against free atoms). It found 6 forms that the first hadn't, and missed 3. With a denser mesh (and a metal one layer thicker) or a wider sheet, the binding per atom of 12 clusters of four against free atoms moved by at most 0.09 eV (2%). Heaped less flat moved by at most 0.11 eV (10% of its mean size), but for one case whose new search missed the lowest heap, by 2.0 eV.", "doubts": ["Some of these results are doubtful; see the notes after them."], "energies_eV": {"binding per atom, against lone adatoms": {"r²SCAN+rVV10": 0.67, "RPBE": 0.63, "PBEsol": 0.69}, "binding of the last atom, against a lone adatom": {"r²SCAN+rVV10": 1.34, "RPBE": 1.26, "PBEsol": 1.38}, "energy per atom over the bulk metal": {"r²SCAN+rVV10": 2.6, "RPBE": 2.27, "PBEsol": 2.43}, "binding per atom, against free atoms": {"r²SCAN+rVV10": 5.75, "RPBE": 5.39, "PBEsol": 6.71}}, "agreement_on_the_sign": {"binding per atom, against lone adatoms": "all 3 methods agree"}, "forms_not_found": {"heaped": "The potentials' search gave no heaped structure, so DFT tried none."}, "reacted_over_the_lowest_intact_in_r²SCAN+rVV10_eV": -4.48, "structures_in_r²SCAN+rVV10": {"surface_cell_ang": [[12.55, 0.0], [-1.76, 12.49]], "flat": {"shape": "a line", "raised_atoms": 0, "distances_between_neighbours_ang": [2.44], "each_atom's_nearest_in_the_slab_ang": ["Si 2.38, Si 2.41, Ti 2.62", "Si 2.36, Si 2.43, Ti 2.61"], "heights_over_the_clean_slab's_highest_atom_but_H_ang": [1.73, 1.75], "largest_move_of_a_slab_atom_but_H_ang": 0.4, "bader_charge_e": -0.91, "atoms'_Hirshfeld_moments_muB": [0.1, -0.3], "moment_of_the_cell_muB": 0.2, "work_function_eV": 3.72, "binding_within_the_cluster_lifted_off_and_frozen_eV": 3.1, "binding_of_that_frozen_cluster_to_the_slab_eV": 8.41, "distance_to_its_periodic_image_ang": 10.1, "atoms_from_its_middle_ang": ["W 1.21 0.15 -0.01", "W -1.21 -0.15 0.01"], "nearest_slab_atoms_ang": ["Si 0.04 -0.83 -1.88", "Si 1.88 1.61 -1.76", "Si -2.86 -0.05 -1.77", "Ti -0.85 1.79 -1.71", "Ti 2.67 -1.13 -1.78", "Ti -1.86 -2.63 -1.77"]}, "reacted": {"shape": "a line", "distances_between_neighbours_ang": [2.88], "each_atom's_nearest_in_the_slab_ang": ["Si 2.51, Si 2.53, Si 2.54, Ti 2.65, Si 2.69, Si 2.73", "Si 2.49, Si 2.56, Si 2.57, Si 2.60, Ti 2.65, Si 2.69"], "heights_over_the_clean_slab's_highest_atom_but_H_ang": [-0.06, -0.15], "slab_bonds_parted": {"Si–Si": 9, "Si–Ti": 5}, "largest_move_of_a_slab_atom_but_H_ang": 1.82, "bader_charge_e": -0.07, "atoms'_Hirshfeld_moments_muB": [0.0, 0.0], "moment_of_the_cell_muB": 0.0, "work_function_eV": 4.43, "distance_to_its_periodic_image_ang": 9.8, "atoms_from_its_middle_ang": ["W 1.38 0.42 0.05", "W -1.38 -0.42 -0.05"], "nearest_slab_atoms_ang": ["Si 0.09 -0.11 -2.04", "Si 3.37 1.96 -0.13", "Si -0.57 1.86 0.82", "Si -2.64 0.56 -2.07", "Si -3.98 -0.35 -0.04", "Ti 2.71 -0.44 -2.08", "Ti -1.83 -1.98 -2.14", "Si -1.55 -3.09 0.19", "Si 1.77 2.07 -2.04", "Si 3.28 -1.52 0.29", "Ti 0.95 -2.42 0.09", "Ti -3.09 1.96 0.10", "Ti 1.39 3.49 0.09"]}}, "lone_adatom": {"binding_against_the_free_atom_eV": {"r²SCAN+rVV10": 5.09, "RPBE": 4.75, "PBEsol": 6.02}, "in_r²SCAN+rVV10": {"each_atom's_nearest_in_the_slab_ang": ["Si 2.31, Si 2.31"], "heights_over_the_clean_slab's_highest_atom_but_H_ang": [1.65], "largest_move_of_a_slab_atom_but_H_ang": 0.22, "bader_charge_e": -0.9, "atoms'_Hirshfeld_moments_muB": [0.2], "moment_of_the_cell_muB": 0.2, "work_function_eV": 3.62}}, "free_atom's_unpaired_electrons": {"r²SCAN+rVV10": 6.0, "RPBE": 6.0, "PBEsol": 6.0}, "bulk_metal_cohesive_energy_eV": {"r²SCAN+rVV10": 8.35, "RPBE": 7.65, "PBEsol": 9.14}, "clean_slab_in_r²SCAN+rVV10": {"work_function_eV": 3.84}, "notes_on_the_results": {"doubts": ["With 1 and 2 W a reacted structure lies lower in r²SCAN+rVV10, so the intact ones that the energies use are only metastable."]}, "run_times": ["relaxations with a learned potential, and not DFT, 4 runs (97 to 98 atoms): 1 to 13 s each on one shared H100.", "search for a cluster's structures on the learned potential PET-MAD-S v1.6.0, 2 runs (97 to 98 atoms): 448 to 879 s each on 8 vCPUs (AMD EPYC).", "search for a cluster's structures on the learned potential PET-OMat-S v1.0.0, 2 runs (97 to 98 atoms): 224 to 329 s each on 8 vCPUs (AMD EPYC, Intel Xeon).", "r²SCAN+rVV10 points of a first look at a cluster, in the DFT code, 9 runs (97 to 98 atoms): 142 to 557 s each on 16 vCPUs (AMD EPYC, AMD EPYC 9755, Intel Xeon, Intel Xeon 6975P-C).", "r²SCAN+rVV10 points of a first look at a cluster (first steps chosen on PET-MAD-S v1.6.0, corrected to them), in the DFT code, 8 runs (97 to 98 atoms): 217 to 477 s each on 16 vCPUs (AMD EPYC, AMD EPYC 9755, Intel Xeon).", "r²SCAN+rVV10 points of a first look at a cluster (first steps chosen on PET-OMat-S v1.0.0, corrected to them), in the DFT code, 6 runs (97 to 98 atoms): 216 to 482 s each on 16 vCPUs (AMD EPYC 9755, Intel Xeon, Intel Xeon 6975P-C).", "r²SCAN+rVV10 points that relax a cluster (first steps chosen on PET-MAD-S v1.6.0, corrected to them), in the DFT code (98 atoms): 216 s on 16 vCPUs (AMD EPYC).", "r²SCAN+rVV10 points that relax a cluster (first steps chosen on PET-OMat-S v1.0.0, corrected to them), in the DFT code, 2 runs (97 to 98 atoms): 210 to 468 s each on 16 vCPUs (AMD EPYC, Intel Xeon 6975P-C).", "r²SCAN+rVV10 points that relax a cluster (first steps chosen on PET-MAD-S v1.6.0, corrected to them), in the DFT code, 3 runs (97 to 98 atoms): 194 to 446 s each on 8 vCPUs (AMD EPYC 9755, Intel Xeon).", "r²SCAN+rVV10 points that relax a cluster, with the search for lower states, in the DFT code (98 atoms): 1,459 s on 32 vCPUs (Intel Xeon).", "r²SCAN+rVV10 points that relax a cluster, with the search for lower states (first steps chosen on PET-MAD-S v1.6.0, corrected to them), in the DFT code, 3 runs (97 to 98 atoms): 734 to 944 s each on 32 vCPUs (AMD EPYC, Intel Xeon).", "RPBE points that relax a cluster, with the search for lower states, in the DFT code (98 atoms): 659 s on 32 vCPUs (AMD EPYC).", "PBEsol points that relax a cluster, with the search for lower states, in the DFT code (98 atoms): 405 s on 32 vCPUs (AMD EPYC).", "r²SCAN+rVV10 single points of a cluster lifted off its slab, with the search for lower states, in the DFT code (2 atoms): 138 s on 8 vCPUs (Intel Xeon).", "r²SCAN+rVV10 relaxation of a clean slab (96 atoms): 940 s on 16 vCPUs (AMD EPYC).", "test of whether clusters break a slab's bonds, on the learned potential PET-MAD-S v1.6.0 (100 atoms): 227 s on 4 vCPUs (AMD EPYC).", "test of whether clusters break a slab's bonds, on the learned potential PET-OMat-S v1.0.0 (100 atoms): 133 s on 4 vCPUs (AMD EPYC).", "drawing of a cluster's random starts, 14 runs (97 to 102 atoms): 2 to 6 s each on 4 vCPUs (AMD EPYC, Intel Xeon).", "r²SCAN+rVV10 points that relax a cluster (first steps chosen on PET-OMat-S v1.0.0, corrected to them), in the DFT code (97 atoms): 314 s on 8 vCPUs (AMD EPYC 9755).", "r²SCAN+rVV10 points that relax a cluster, with the search for lower states (first steps chosen on PET-OMat-S v1.0.0, corrected to them), in the DFT code (97 atoms): 942 s on 32 vCPUs (Intel Xeon).", "RPBE relaxation of a clean slab, 2 runs (96 atoms): 62 to 275 s each on 16 vCPUs (AMD EPYC).", "RPBE points that relax a cluster, with the search for lower states (first steps chosen on PET-OMat-S v1.0.0, corrected to them), in the DFT code (97 atoms): 393 s on 32 vCPUs (Intel Xeon).", "PBEsol relaxation of a clean slab, 2 runs (96 atoms): 104 to 673 s each on 16 vCPUs (Intel Xeon).", "PBEsol points that relax a cluster, with the search for lower states (first steps chosen on PET-OMat-S v1.0.0, corrected to them), in the DFT code (97 atoms): 196 s on 32 vCPUs (AMD EPYC).", "r²SCAN+rVV10 single point of a clean slab, with the search for lower states, in the DFT code (96 atoms): 732 s on 16 vCPUs (AMD EPYC).", "r²SCAN+rVV10 states of a free atom in the DFT code (1 atoms): 31 s on 8 vCPUs (AMD EPYC).", "r²SCAN+rVV10 relaxation of a bulk metal in the DFT code (1 atoms): 9 s on 8 vCPUs (AMD EPYC).", "RPBE single point of a clean slab, with the search for lower states, in the DFT code (96 atoms): 512 s on 16 vCPUs (AMD EPYC).", "RPBE states of a free atom in the DFT code (1 atoms): 13 s on 8 vCPUs (AMD EPYC).", "RPBE relaxation of a bulk metal in the DFT code (1 atoms): 7 s on 8 vCPUs (AMD EPYC).", "PBEsol single point of a clean slab, with the search for lower states, in the DFT code (96 atoms): 414 s on 16 vCPUs (Intel Xeon).", "PBEsol states of a free atom in the DFT code (1 atoms): 13 s on 8 vCPUs (AMD EPYC).", "PBEsol relaxation of a bulk metal in the DFT code (1 atoms): 8 s on 8 vCPUs (AMD EPYC)."]}